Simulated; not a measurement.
{"material": "Cmcm CaAg(001) on P4/nmm BaHfN₂(001)", "family": "metals on semiconductors and insulators", "design": {"substrate": "BaHfN2", "film": "CaAg", "fit": 1}, "method": "One abrupt interface between two stoichiometric slabs in vacuum, at 0 K, with the film strained to the substrate. Indices are on the axes of each space group's standard setting. Each crystal was relaxed beforehand in r²SCAN+rVV10 in VASP. The learned potential PET-MAD ranked its faces and endings, and with D3 chose the arrangement, and but for magnetic metals and some other magnets set the film's thinning and inner displacements and each slab's far face, which DFT holds as they are. r²SCAN+rVV10 in our DFT code (PAW, 480 eV, dipole correction) relaxed up to 6 Å on each side of the interface, and the same atoms of each slab alone, for up to three pairs of endings. The values are those of the pair with the highest work of separation less the cost of its two cuts, which is the potential's less what the bare slabs gain in DFT. Band edges are those of the unstrained bulk crystals in HSE06, plus any spin–orbit shift from r²SCAN in VASP, lined up by the atoms' potentials in each slab's middle, and followed to the interface along any field there.", "check_against_measurements": {"summary": "The barriers were compared with published measurements on 249 pairs, whatever face was measured and with a pair's two barriers related by its measured gap, and were 0.45 eV off for electrons and 0.53 for holes (root mean square), with the largest misses on wide gaps. Their differences between two substrates under one metal beat predicting none, though for electrons only narrowly without the gaps of over 5 eV, but those between two metals on one substrate didn't: they were 0.44 eV off against 0.38, though 70% of those measured at 0.2 eV or more had the right sign. The works were compared with those of 62 pairs, mostly from liquid drops on ceramics or glass and then raised by 28% (the median by which the solid metals' calculated surface energies exceed their liquids' measured surface tensions), and were 0.76 J/m² too high on average, most of all on nitrides, SiC and diamond, and their differences were worse than predicting none (1.04 against 0.54 J/m²). The dipole is unchecked. Where two metals' barriers were calculated to differ by 0.65 eV or more, the measured difference was typically a third of that, so a ranking of metals is the calculation's, and may not hold in real contacts. The 25 electron barriers that were calculated at 0.6 eV or less, with 1.5 eV or more for holes, were 0.5 eV too low on average. About a fifth of the library was added after this comparison: most of its magnets, ordered alloys and semimetals, every crystal of over 24 atoms, and those with Pr, Nd or a noble gas. Eleven electron barriers with those metals, seven of them Cr's, were then 0.77 eV off, or 0.43 without Cr on BN, which was 2.2 eV too low. Three more were stopped unfinished.", "properties": {"electron barrier": {"bar": "missed, with an error in a change of substrate of 0.63 eV, against a bar of 0.40 and 1.31 for predicting no change", "least_change_taken_as_resolved": "0.65 eV"}, "hole barrier": {"bar": "missed, with an error in a change of substrate of 0.80 eV, against a bar of 0.40 and 1.71 for predicting no change", "least_change_taken_as_resolved": "0.8 eV"}}, "failed": {"a barrier's change between two metals on one substrate": "an error of 0.44 eV, against a bar of 0.40 and 0.38 for predicting no change", "work of separation": "an error in a change of 1.04 J/m², against a bar of 0.45 and 0.54 for predicting no change"}}, "known_limit": "Against measurements of liquid metals on crystals with a gap, this method's works of separation did worse than predicting no change. They are those of ideal, clean faces, and can be many times the measured ones, above all on diamond, SiC and nitrides.", "warnings": ["Nothing tests how far the two crystals would react in time, or whether this interface could be grown. Other faces, endings or oxygen contents can give very different values."], "caution": "Some of these results are doubtful; see the notes after them.", "substrate": {"formula": "BaHfN2", "space_group": "P4/nmm", "lattice_lengths_A": [4.123, 4.123, 8.356], "face": "(001)", "cells_in_the_ending": 1, "outer_planes_before_relaxing": "BaN, Hf at 2.2 Å, N₂ at 2.9 Å", "on_the_relaxed_bare_face": "each element's outermost atom lies at a depth of 0.0 Å for Ba, 0.3 Å for N and 2.2 Å for Hf", "hse06_gap_eV": 2.14, "r2scan_rvv10_gap_without_spin_orbit_coupling_eV": 1.6, "spin_orbit_coupling_included": true, "bare_ionisation_energy_eV": 2.51, "bare_electron_affinity_eV": 0.37}, "film": {"formula": "CaAg", "space_group": "Cmcm", "lattice_lengths_A": [3.979, 11.276, 4.695], "face": "(001)", "cells_in_the_ending": 1, "outer_planes_before_relaxing": "CaAg, CaAg at 2.3 Å", "on_the_relaxed_bare_face": "each element's outermost atom lies at a depth of 0.0 Å for Ca and 0.0 Å for Ag", "note": "The lattice lengths are the unstrained crystal's, and the bare levels the strained film's.", "bare_work_function_eV": 3.14}, "fit": "3 cells of CaAg(001) on 4 of BaHfN₂(001), with [3-10] along [100], in 68.0 Å² and 126 atoms; the film is strained by +3.4% and −2.3% in the plane and −0.6% along its normal", "values": {"electron_barrier_eV": 0.66, "hole_barrier_eV": 1.48, "work_of_separation_J_per_m2": 0.71, "shortest_distance_across_A": 2.38, "interface_dipole_eV": 2.11}, "standard_errors": {}, "definitions": {"electron_barrier_eV": "The substrate's conduction edge less the Fermi level.", "hole_barrier_eV": "The Fermi level less the substrate's valence edge.", "work_of_separation_J_per_m2": "The energy to part the interface into two relaxed slabs, with the film still strained.", "shortest_distance_across_A": "The shortest distance between an atom of the substrate and one of the film.", "interface_dipole_eV": "How far joining raises the film's levels against the substrate's, from where a common vacuum level puts them."}, "search": ["the learned potential PET-MAD, with D3's dispersion, relaxed 32 placings, and has a work of separation of 0.70 J/m² for this one", "BaHfN₂ ends, before relaxing and in one cell of its face, in BaN, Hf at 2.2 Å, N₂ at 2.9 Å", "CaAg ends, before relaxing and in one cell of its face, in CaAg, CaAg at 2.3 Å"], "other_endings": [], "bonding": "shortest distance across 2.38 Å (Ag–N, the film's atom first); contacts within 1.17 times their covalent radii and 0.7 Å of both atoms' shortest: Ag–N 2.9 per nm² at 2.38–2.42 Å, Ca–N 1.5 per nm² at 2.44 Å, Ag–Ba 1.5 per nm² at 3.18 Å, Ca–Ba 2.9 per nm² at 3.59 Å", "structure": {"cell_A": [[8.246, 0.0, 0.0], [0.0, 8.246, 0.0], [0.0, 0.0, 48.0]], "symbols": "Ba N Hf N N Hf N Ba Ba N Hf N N Hf N Ba Ba N Hf N N Hf N Ba Ba N Hf N N Hf N Ba Ba N Hf N N Hf N Ba Ba N Hf N N Hf N Ba Ba N Hf N N Hf N Ba Ba N Hf N N Hf N Ba Ba N Hf N N Hf N Ba Ba N Hf N N Hf N Ba Ba N Hf N N Hf N Ba Ba N Hf N N Hf N Ba Ca Ag Ca Ag Ca Ag Ca Ag Ca Ag Ca Ag Ca Ag Ca Ag Ca Ag Ca Ag Ca Ag Ca Ag Ca Ag Ca Ag Ca Ag", "substrate_atoms": 96, "positions_from_the_learned_potential_A": [[0.0, 2.06, 6.64], [2.05, 8.24, 6.99], [2.06, 8.24, 8.96], [0.0, 8.24, 9.68], [2.06, 2.06, 9.68], [0.0, 2.06, 10.39], [0.0, 2.06, 12.37], [2.06, 0.0, 12.58], [0.0, 2.06, 15.12], [2.06, 0.0, 15.33], [2.06, 0.0, 17.31], [0.0, 0.0, 18.03], [2.06, 2.06, 18.03], [0.0, 2.06, 18.74], [0.0, 2.06, 20.72], [2.06, 0.0, 20.94], [0.0, 2.06, 23.47], [2.06, 0.0, 23.69], [2.05, 8.24, 25.66], [0.01, 8.23, 26.45], [2.05, 2.06, 26.33], [0.02, 2.07, 27.1], [0.02, 2.09, 29.05], [2.07, 8.23, 29.2], [0.0, 6.18, 6.64], [2.05, 4.12, 6.99], [2.06, 4.12, 8.96], [0.0, 4.12, 9.68], [2.06, 6.18, 9.68], [0.0, 6.18, 10.39], [0.0, 6.18, 12.37], [2.06, 4.12, 12.58], [0.0, 6.18, 15.12], [2.06, 4.12, 15.33], [2.06, 4.12, 17.31], [0.0, 4.12, 18.03], [2.06, 6.18, 18.03], [0.0, 6.18, 18.74], [0.0, 6.18, 20.72], [2.06, 4.12, 20.94], [0.0, 6.18, 23.47], [2.06, 4.12, 23.69], [2.05, 4.14, 25.66], [8.24, 4.14, 26.41], [2.04, 6.19, 26.41], [0.02, 6.17, 27.19], [0.01, 6.18, 29.21], [2.2, 3.97, 29.64], [4.13, 2.06, 6.64], [6.18, 8.24, 6.99], [6.18, 8.24, 8.96], [4.12, 8.24, 9.68], [6.19, 2.06, 9.68], [4.12, 2.06, 10.39], [4.12, 2.06, 12.37], [6.18, 0.0, 12.58], [4.12, 2.06, 15.12], [6.18, 0.0, 15.33], [6.18, 0.0, 17.31], [4.12, 0.0, 18.03], [6.18, 2.06, 18.03], [4.12, 2.06, 18.74], [4.12, 2.06, 20.72], [6.18, 0.0, 20.94], [4.12, 2.06, 23.47], [6.18, 0.0, 23.69], [6.2, 8.24, 25.67], [4.12, 8.24, 26.37], [6.2, 2.07, 26.37], [4.11, 2.08, 27.03], [4.12, 2.11, 28.98], [6.08, 0.12, 29.26], [4.13, 6.18, 6.64], [6.18, 4.12, 6.99], [6.18, 4.12, 8.96], [4.12, 4.12, 9.68], [6.19, 6.18, 9.68], [4.12, 6.18, 10.39], [4.12, 6.18, 12.37], [6.18, 4.12, 12.58], [4.12, 6.18, 15.12], [6.18, 4.12, 15.33], [6.18, 4.12, 17.31], [4.12, 4.12, 18.03], [6.18, 6.18, 18.03], [4.12, 6.18, 18.74], [4.12, 6.18, 20.72], [6.18, 4.12, 20.94], [4.12, 6.18, 23.47], [6.18, 4.12, 23.69], [6.2, 4.14, 25.66], [4.13, 4.14, 26.32], [6.21, 6.18, 26.44], [4.11, 6.17, 27.1], [4.1, 6.18, 29.05], [6.2, 4.09, 29.18], [2.7, 0.6, 41.36], [0.38, 2.91, 41.35], [7.77, 1.01, 39.12], [1.85, 6.94, 39.12], [2.67, 0.65, 36.82], [0.32, 2.96, 36.82], [7.83, 1.08, 34.51], [1.61, 6.73, 34.45], [2.76, 0.5, 32.65], [8.24, 1.87, 31.51], [8.19, 6.1, 41.36], [5.88, 0.16, 41.35], [5.02, 6.51, 39.12], [7.35, 4.2, 39.12], [8.16, 6.15, 36.82], [5.82, 0.21, 36.82], [4.98, 6.45, 34.51], [7.53, 4.41, 34.43], [8.08, 6.24, 31.65], [5.9, 0.19, 32.42], [5.45, 3.35, 41.36], [3.13, 5.66, 41.35], [2.27, 3.76, 39.12], [4.6, 1.45, 39.12], [5.42, 3.4, 36.82], [3.07, 5.7, 36.82], [2.25, 3.77, 34.37], [4.62, 1.47, 34.66], [5.52, 3.3, 32.57], [4.37, 6.14, 31.45]], "relaxed_positions_A": [[0.0, 2.06, 6.64], [2.05, 8.24, 6.99], [2.06, 8.24, 8.96], [0.0, 8.24, 9.68], [2.06, 2.06, 9.68], [0.0, 2.06, 10.39], [0.0, 2.06, 12.37], [2.06, 0.0, 12.58], [0.0, 2.06, 15.12], [2.06, 0.0, 15.33], [2.06, 0.0, 17.31], [0.0, 0.0, 18.03], [2.06, 2.06, 18.03], [0.0, 2.06, 18.74], [0.0, 2.06, 20.72], [2.06, 0.0, 20.94], [0.0, 2.06, 23.47], [2.06, 0.0, 23.69], [2.06, 8.23, 25.66], [0.01, 8.23, 26.42], [2.05, 2.06, 26.32], [0.02, 2.07, 27.09], [0.03, 2.07, 29.04], [2.08, 8.23, 29.18], [0.0, 6.18, 6.64], [2.05, 4.12, 6.99], [2.06, 4.12, 8.96], [0.0, 4.12, 9.68], [2.06, 6.18, 9.68], [0.0, 6.18, 10.39], [0.0, 6.18, 12.37], [2.06, 4.12, 12.58], [0.0, 6.18, 15.12], [2.06, 4.12, 15.33], [2.06, 4.12, 17.31], [0.0, 4.12, 18.03], [2.06, 6.18, 18.03], [0.0, 6.18, 18.74], [0.0, 6.18, 20.72], [2.06, 4.12, 20.94], [0.0, 6.18, 23.47], [2.06, 4.12, 23.69], [2.05, 4.13, 25.67], [8.24, 4.14, 26.4], [2.05, 6.19, 26.4], [0.01, 6.17, 27.17], [0.0, 6.17, 29.19], [2.18, 3.99, 29.59], [4.13, 2.06, 6.64], [6.18, 8.24, 6.99], [6.18, 8.24, 8.96], [4.12, 8.24, 9.68], [6.19, 2.06, 9.68], [4.12, 2.06, 10.39], [4.12, 2.06, 12.37], [6.18, 0.0, 12.58], [4.12, 2.06, 15.12], [6.18, 0.0, 15.33], [6.18, 0.0, 17.31], [4.12, 0.0, 18.03], [6.18, 2.06, 18.03], [4.12, 2.06, 18.74], [4.12, 2.06, 20.72], [6.18, 0.0, 20.94], [4.12, 2.06, 23.47], [6.18, 0.0, 23.69], [6.19, 8.23, 25.67], [4.12, 8.23, 26.37], [6.2, 2.06, 26.37], [4.11, 2.08, 27.03], [4.1, 2.09, 28.97], [6.09, 0.1, 29.23], [4.13, 6.18, 6.64], [6.18, 4.12, 6.99], [6.18, 4.12, 8.96], [4.12, 4.12, 9.68], [6.19, 6.18, 9.68], [4.12, 6.18, 10.39], [4.12, 6.18, 12.37], [6.18, 4.12, 12.58], [4.12, 6.18, 15.12], [6.18, 4.12, 15.33], [6.18, 4.12, 17.31], [4.12, 4.12, 18.03], [6.18, 6.18, 18.03], [4.12, 6.18, 18.74], [4.12, 6.18, 20.72], [6.18, 4.12, 20.94], [4.12, 6.18, 23.47], [6.18, 4.12, 23.69], [6.19, 4.13, 25.66], [4.13, 4.13, 26.32], [6.2, 6.18, 26.42], [4.11, 6.16, 27.09], [4.1, 6.15, 29.04], [6.2, 4.1, 29.16], [2.68, 0.64, 41.38], [0.36, 2.95, 41.38], [7.75, 1.05, 39.14], [1.83, 6.99, 39.15], [2.65, 0.69, 36.85], [0.3, 3.0, 36.84], [7.82, 1.09, 34.52], [1.59, 6.75, 34.49], [2.76, 0.5, 32.67], [8.2, 1.74, 31.44], [8.17, 6.14, 41.38], [5.86, 0.2, 41.38], [5.0, 6.55, 39.14], [7.33, 4.24, 39.15], [8.14, 6.19, 36.85], [5.8, 0.25, 36.84], [4.98, 6.49, 34.52], [7.54, 4.46, 34.48], [8.06, 6.3, 31.61], [5.88, 0.22, 32.41], [5.43, 3.39, 41.38], [3.11, 5.7, 41.38], [2.25, 3.8, 39.14], [4.58, 1.49, 39.15], [5.4, 3.44, 36.85], [3.05, 5.74, 36.84], [2.24, 3.81, 34.4], [4.62, 1.48, 34.66], [5.54, 3.32, 32.6], [4.43, 6.19, 31.4]], "largest_force_eV_per_A": 0.033}, "notes_on_the_results": {"warnings": ["The slab of BaHfN₂ carries a field, by which its levels are put 0.22 eV lower at the interface than in its middle. The values are less sure for that.", "The joined cell has rearranged, moving an atom of Ag in CaAg by 1.7 Å, and another search could end elsewhere."]}, "run_times": ["structure search with the learned potential PET-MAD and D3 (126 atoms): 207 s on 16 vCPUs (AMD EPYC).", "r²SCAN+rVV10 potentials and edges of a bulk crystal in our DFT code (8 atoms): 6 s on 16 vCPUs (AMD EPYC).", "HSE06 band edges of a bulk crystal in our DFT code (8 atoms): 8 s on 16 vCPUs (Intel Xeon).", "r²SCAN+rVV10 relaxation of a slab in our DFT code (126 atoms): 2,640 s on 16 vCPUs (AMD EPYC).", "r²SCAN+rVV10 single point of a slab in our DFT code, 2 runs (30 to 126 atoms): 51 to 2,504 s each on 16 vCPUs (AMD EPYC).", "r²SCAN+rVV10 relaxation of a slab in our DFT code, 2 runs (30 to 96 atoms): 19 to 139 s each on 16 vCPUs (AMD EPYC).", "r²SCAN+rVV10 single point of a slab in our DFT code (96 atoms): 193 s on 16 vCPUs (Intel Xeon)."]}